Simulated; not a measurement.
{"title": "Ordered monolayers of R–PO(OH)₂ (R = butyl) on bare Ru(0001)", "method": "Plane-wave PAW DFT in VASP 6.6.1, at 0 K with no vibrations. rev-vdW-DF2 relaxed the structures, and r²SCAN+rVV10, optB88-vdW and BEEF-vdW are single points on those. The three vdW-DFs use VASP's recommended PAW datasets at 500 eV, and r²SCAN+rVV10 harder ones at 600 eV. The single points have real-space projectors, a dipole correction and on a metal a finer mesh of k-points than the relaxations. Smearing is Gaussian, of 0.15 eV on a metal and otherwise 0.03, and energies are extrapolated to none. At each density, rigid molecules with extended chains were packed from random starts, the learned potential PET-MAD-S with D3 relaxed and varied the best of those, and DFT relaxed the lowest few. The free molecule is the lowest of up to four conformers, with its chain extended.", "known_errors": "This kind of calculation missed our marks against measured monolayers, each of which was compared at its measured density, or else at the one with the lowest energy per molecule. For 33 layers the change of work function was off by 0.5 to 0.6 eV (69 to 87%, by the functional), mostly too negative, which is about as poor as guessing one value. Only 8 of those were measured from a clean face, and there rev-vdW-DF2 was off by 0.4 eV (56%). The tilts of 22 were off by 23° (109%), mostly too large. The thicknesses of 13 were off by 18%, and the densities of 18 by 19%, both mostly too small. The energies are unchecked. A second, harder search of 55 random layers found a packing over 0.1 eV lower for 3 of them, by up to 0.3 eV (16%). It moved their changes of work function, which depend strongly on the packing, by about 0.14 eV (12%) on average, and by up to 1.6 eV. Finer k-points moved 16 layers' energies by at most 0.02 eV (0.3% on average). The layer is a perfect crystal with at most three molecules in its cell, on a flat face. So small a cell can space the heads unevenly, which overstates a layer's crowding. A real layer has disordered chains, domains and pinholes, and may rebuild the face, as thiolates do on Cu, Ag and Au by binding adatoms. The search started from the stated form of the head, with acidic protons free to move, so another form may be lower. No barrier to forming the layer, or to its falling apart, was calculated. The energies leave out the entropy that a gas loses on binding, and any solvent, so they don't by themselves say which density forms. ", "face": {"name": "bare Ru(0001)", "made": "The slab was cut from the bulk crystal, with 4 atomic layers. The lowest 2 are held at the bulk's places. It keeps the lattice constants of r²SCAN+rVV10, and was relaxed again in each layer's own cell."}, "molecule": {"formula": "C₄H₁₁O₃P", "smiles": "OP(=O)(O)CCCC", "R": "butyl"}, "equation": "R–PO(OH)₂ → RPO₃* + H₂", "notation": "* marks what is on the face, and a negative energy is downhill from the clean face and the gas. A tilt is from the face's normal, and the thickness runs from the clean face's highest atom to each molecule's highest, both other than H, and is averaged over the cell's molecules. The change of work function is that of the vacuum level over the face, against that under the slab.", "layers": [{"molecules_per_nm²": 4.54, "area_per_molecule_Å²": 22.0, "molecules_in_the_cell": 2, "k_points": "5×9", "energy_of_the_equation_per_molecule_eV": {"rev-vdW-DF2": -2.2, "r²SCAN+rVV10": -2.42, "optB88-vdW": -2.4, "BEEF-vdW": -1.56}, "energy_per_area_in_rev-vdW-DF2_eV_per_nm²": -10.0, "change_of_work_function_eV": {"rev-vdW-DF2": -1.24, "r²SCAN+rVV10": -1.1, "optB88-vdW": -1.16, "BEEF-vdW": -0.98}, "work_function_of_the_clean_slab_eV": {"rev-vdW-DF2": 5.34, "r²SCAN+rVV10": 5.16, "optB88-vdW": 5.32, "BEEF-vdW": 5.23}, "tilt_of_each_tail_degrees": [39, 44], "thickness_Å": 7.0, "gauche_bonds_within_the_cell's_tails": 0, "each_molecule's_bonds_to_the_face_Å": ["O–Ru 2.03, O–Ru 2.04, O–Ru 2.04", "O–Ru 2.03, O–Ru 2.04, O–Ru 2.04"], "packings_relaxed_with_the_potential": 80, "DFT's_other_packings_above_it_eV_per_molecule": [0.0, 0.17]}, {"molecules_per_nm²": 3.97, "area_per_molecule_Å²": 25.2, "molecules_in_the_cell": 1, "k_points": "8×9", "energy_of_the_equation_per_molecule_eV": {"rev-vdW-DF2": -2.23, "r²SCAN+rVV10": -2.46, "optB88-vdW": -2.42, "BEEF-vdW": -1.69}, "energy_per_area_in_rev-vdW-DF2_eV_per_nm²": -8.8, "change_of_work_function_eV": {"rev-vdW-DF2": -1.21, "r²SCAN+rVV10": -1.08, "optB88-vdW": -1.14, "BEEF-vdW": -0.94}, "work_function_of_the_clean_slab_eV": {"rev-vdW-DF2": 5.35, "r²SCAN+rVV10": 5.17, "optB88-vdW": 5.32, "BEEF-vdW": 5.23}, "tilt_of_each_tail_degrees": [46], "thickness_Å": 6.8, "gauche_bonds_within_the_cell's_tails": 0, "each_molecule's_bonds_to_the_face_Å": ["O–Ru 2.04, O–Ru 2.04, O–Ru 2.06"], "packings_relaxed_with_the_potential": 75, "DFT's_other_packings_above_it_eV_per_molecule": [0.04, 0.09]}, {"molecules_per_nm²": 3.17, "area_per_molecule_Å²": 31.5, "molecules_in_the_cell": 1, "k_points": "6×9", "energy_of_the_equation_per_molecule_eV": {"rev-vdW-DF2": -2.18, "r²SCAN+rVV10": -2.42, "optB88-vdW": -2.39, "BEEF-vdW": -1.63}, "energy_per_area_in_rev-vdW-DF2_eV_per_nm²": -6.9, "change_of_work_function_eV": {"rev-vdW-DF2": -0.91, "r²SCAN+rVV10": -0.81, "optB88-vdW": -0.84, "BEEF-vdW": -0.69}, "work_function_of_the_clean_slab_eV": {"rev-vdW-DF2": 5.38, "r²SCAN+rVV10": 5.17, "optB88-vdW": 5.32, "BEEF-vdW": 5.23}, "tilt_of_each_tail_degrees": [77], "thickness_Å": 5.3, "gauche_bonds_within_the_cell's_tails": 0, "each_molecule's_bonds_to_the_face_Å": ["O–Ru 2.04, O–Ru 2.05, O–Ru 2.07"], "packings_relaxed_with_the_potential": 71, "DFT's_other_packings_above_it_eV_per_molecule": [0.08, 0.09]}], "between_the_densities": {"molecules_per_nm²_with_the_lowest_energy_per_molecule": {"rev-vdW-DF2": 3.97, "r²SCAN+rVV10": 3.97, "optB88-vdW": 3.97, "BEEF-vdW": 3.97}, "one_density_is_within_0.05_eV_of_the_lowest_in_every_method": true, "energy_of_each_added_molecule_eV": {"from 3.17 to 3.97 per nm²": {"rev-vdW-DF2": -2.4, "r²SCAN+rVV10": -2.6, "optB88-vdW": -2.6, "BEEF-vdW": -1.9}, "from 3.97 to 4.54 per nm²": {"rev-vdW-DF2": -2.0, "r²SCAN+rVV10": -2.1, "optB88-vdW": -2.3, "BEEF-vdW": -0.6}}, "note": "An added molecule's energy is a small difference between two layers, which magnifies their errors several times."}, "structure_of_one_layer": {"molecules_per_nm²": 4.54, "cell_Å": [[-9.44, 2.336, 0.0], [0.0, -4.671, 0.0], [0.0, 0.0, 36.0]], "atoms_Å": ["Ru -6.74 -0.78 1.00 held", "Ru -5.39 -1.56 3.13 held", "Ru -6.74 -0.78 5.28", "Ru -5.37 -1.57 7.32", "Ru -8.09 1.56 1.00 held", "Ru -6.74 0.78 3.13 held", "Ru -8.09 1.56 5.27", "Ru -6.74 0.78 7.33", "Ru -4.05 -0.78 1.00 held", "Ru -2.70 -1.56 3.13 held", "Ru -4.04 -0.78 5.26", "Ru -2.71 -1.57 7.32", "Ru -5.39 -3.11 1.00 held", "Ru -4.05 0.78 3.13 held", "Ru -5.40 -3.11 5.27", "Ru -4.04 0.78 7.30", "Ru -1.35 -0.78 1.00 held", "Ru 0.00 -1.56 3.13 held", "Ru -1.34 -0.78 5.27", "Ru -0.00 -1.56 7.34", "Ru -2.70 -3.11 1.00 held", "Ru -1.35 -3.89 3.13 held", "Ru -2.69 -3.11 5.27", "Ru -1.35 -3.88 7.32", "Ru 0.00 -3.11 1.00 held", "Ru -8.09 -1.56 3.13 held", "Ru 0.00 -3.12 5.27", "Ru -8.09 -1.56 7.35", "O -6.63 0.69 9.37", "P -6.67 -0.79 9.86", "O -5.39 -1.51 9.36", "O -7.97 -1.50 9.39", "C -6.61 -0.76 11.66", "C -7.81 -0.07 12.31", "C -7.60 0.14 13.82", "C -8.77 0.81 14.52", "H -5.68 -0.23 11.91", "H -6.50 -1.81 12.00", "H -8.73 -0.66 12.13", "H -7.98 0.90 11.82", "H -7.38 -0.84 14.29", "H -6.69 0.75 13.96", "H -8.97 1.80 14.09", "H -8.57 0.95 15.60", "H -9.69 0.21 14.43", "O -1.46 0.70 9.34", "P -1.42 -0.77 9.85", "O -0.13 -1.49 9.38", "O -2.70 -1.50 9.36", "C -1.44 -0.69 11.64", "C -2.69 0.01 12.19", "C -2.54 0.36 13.67", "C -3.77 1.05 14.25", "H -0.52 -0.15 11.92", "H -1.34 -1.72 12.03", "H -3.56 -0.65 12.03", "H -2.88 0.93 11.61", "H -2.32 -0.56 14.25", "H -1.65 1.01 13.80", "H -4.04 1.94 13.65", "H -3.61 1.38 15.29", "H -4.63 0.37 14.25"]}, "run_times": ["rev-vdW-DF2 relaxation of a molecule in VASP, with the learned potential PET-MAD-S choosing the steps, 4 runs (19 atoms): 325 to 1,616 s each on 32 vCPUs (AMD EPYC).", "single points of a molecule in VASP, in rev-vdW-DF2, optB88-vdW, BEEF-vdW (19 atoms): 177 s on 32 vCPUs (Intel Xeon).", "single points of a molecule in VASP, in r²SCAN+rVV10 (19 atoms): 283 s on 32 vCPUs (AMD EPYC).", "rev-vdW-DF2 relaxation of a molecule in VASP, with the learned potential PET-MAD-S choosing the steps (2 atoms): 160 s on 8 vCPUs (AMD EPYC).", "single points of a molecule in VASP, in rev-vdW-DF2, optB88-vdW, BEEF-vdW (2 atoms): 206 s on 8 vCPUs (AMD EPYC).", "single points of a molecule in VASP, in r²SCAN+rVV10 (2 atoms): 183 s on 8 vCPUs (AMD EPYC).", "search over packings with the learned potential PET-MAD-S and D3 (62 atoms): 251 s on 32 vCPUs (Intel Xeon).", "rev-vdW-DF2 relaxation in VASP, with the learned potential PET-MAD-S choosing the steps, 3 runs (62 atoms): 1,621 to 3,049 s each on 32 vCPUs (AMD EPYC).", "rev-vdW-DF2 relaxation in VASP, with the learned potential PET-MAD-S choosing the steps, 14 runs (16 to 37 atoms): 508 to 2,704 s each on 16 vCPUs (AMD EPYC, Intel Xeon).", "single points in VASP, in rev-vdW-DF2, optB88-vdW, BEEF-vdW, 2 runs (62 atoms): 4,565 to 5,092 s each on 32 vCPUs (AMD EPYC).", "single points in VASP, in rev-vdW-DF2, optB88-vdW, BEEF-vdW, 8 runs (16 to 37 atoms): 2,338 to 7,314 s each on 16 vCPUs (AMD EPYC, Intel Xeon).", "single points in VASP, in r²SCAN+rVV10, 6 runs (16 to 62 atoms): 2,372 to 6,166 s each on 32 vCPUs (AMD EPYC, Intel Xeon).", "single points in VASP, in rev-vdW-DF2, with spin (62 atoms): 1,203 s on 32 vCPUs (AMD EPYC).", "search over packings with the learned potential PET-MAD-S and D3, 2 runs (33 to 37 atoms): 232 to 265 s each on 16 vCPUs (AMD EPYC).", "single points in VASP, in rev-vdW-DF2, with spin, 2 runs (33 to 37 atoms): 443 to 1,041 s each on 16 vCPUs (Intel Xeon)."]}